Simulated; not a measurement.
{"formula": "La2CuGa3", "space_group": "Pmm2", "property": "Bader charges", "method": {"name": "r²SCAN, with Bader's analysis of the density", "program": "our DFT code", "known_error": "In our tests on over 100 crystals, our DFT code's and VASP's mean charges of an element differed by 0.01 e in the median, and by about 0.3 e at most, in perchlorates, where our DFT code's match a calculation with all the electrons."}, "notes": ["Sites are numbered by element in the order of the structure's list, and are given only where an element's atoms differ by 0.05 e or more.", "A Bader charge is not an oxidation state: in a salt it's usually smaller, and in an alloy it also counts how the atoms share the space.", "Our own script averages the atoms' charges, and gives any maximum of the density on a bond between two like atoms of a non-metal or metalloid to those atoms.", "Electrons between the atoms, as in an electride, count as an atom's unless the density has a maximum there."], "structure": {"cell": {"a": 4.401, "b": 4.246, "c": 7.515}, "sites": [["La", "1a", 0, 0, 0], ["La", "1b", 0, 0.5, 0.5025], ["Cu", "1c", 0.5, 0, 0.3354], ["Ga", "1c", 0.5, 0, 0.6612], ["Ga", "1d", 0.5, 0.5, 0.1734], ["Ga", "1d", 0.5, 0.5, 0.8385]], "relaxed_in": "r²SCAN", "starting_structure": "a guess, made by putting other elements into another crystal's structure, and relaxing or resizing it with learned potentials"}, "values": {"mean_charges_e": {"La": 1.49, "Cu": -0.67, "Ga": -0.77}, "charges_of_unlike_sites_e": {"Ga1": -0.77, "Ga2": -0.73, "Ga3": -0.8}, "mean_basin_volumes_Å3": {"La": 24.1, "Cu": 20.8, "Ga": 23.8}}, "ground_state": {"method": "r²SCAN", "program": "our DFT code", "energy_above_hull_meV_per_atom": 29, "magnetic_order": "none"}, "run_times": {"this_property": ["Our DFT code, r²SCAN single point with Bader charges (6 atoms, 630 k-points): 39 s on 4 vCPUs (AMD EPYC)."]}}